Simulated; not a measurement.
{"formula": "Mn2CuAl3", "space_group": "P4/mmm", "property": "altermagnetism and spin splitting", "method": {"name": "r²SCAN", "program": "dft", "known_error": "Its classing of a given order agreed with a second analysis for all 137 antiferromagnets in our tests, so it is as sure as the calculated order and structure."}, "notes": ["The remaining notes are on the crystal's structure and ground state.", "r²SCAN can give a metal moments that are too large, or that the real one lacks, and can choose the wrong order.", "r²SCAN's large moments on Mn made several metals' volumes over 5% too large in our tests."], "structure": {"cell": {"a": 2.795, "c": 10.367}, "sites": [["Mn", "2g", 0, 0, 0.3284], ["Cu", "1a", 0, 0, 0], ["Al", "1d", 0.5, 0.5, 0.5], ["Al", "2h", 0.5, 0.5, 0.1598]], "relaxed_in": "r²SCAN", "starting_structure": "a guess, made by putting other elements into another crystal's structure, and relaxing or resizing it with learned potentials"}, "values": {"is_altermagnet": false, "largest_spin_moment_within_a_sphere_μB": 3.11}, "ground_state": {"method": "r²SCAN", "program": "dft", "energy_above_hull_meV_per_atom": 2, "magnetic_order": "antiferromagnetic"}, "notes_on_the_results": {"notes": ["In the calculated order, spins are parallel out to 2.80 Å, and opposed in all of the Mn–Mn pairs at 3.56 Å and in none at 3.95 Å. The real crystal's pattern can be another.", "It isn't an altermagnet, since an inversion takes one spin's atoms to the other's, which makes the two spins' bands the same at every k-point. None of the orders that were searched is one."]}}